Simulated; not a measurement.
{"property": "segregation of a dopant, solute or vacancy to a planar fault", "host": "SiC", "host_structure": "4H", "fault": "stacking fault (4,1) on (0 0 0 1)", "guest": "Ti on a site of Si, neutral", "series": ["Guests on sites of Si at the stacking fault (4,1) on (0 0 0 1) in 4H-SiC"], "definition": "A segregation energy is that of the cell with the guest at a site, less that with it at the reference, 9.8 Å from the fault's middle. A negative one means that the fault binds the guest. The fault's numbers are Zhdanov's, counted towards the Si face. The record is for this charge alone, which needn't be the stable one. The perfect crystal has two unlike sites, and the reference is the lower, which is cubic. Far from the fault the hexagonal one lies 0.110 eV higher in r²SCAN, and that much of such a site's energy isn't the fault's doing.", "method": "r²SCAN in VASP 6.6.1, with plane waves and PAW, in a fixed periodic cell of 216 sites, in which the faults lie 23 Å apart and the guest 10.7 Å from its images. The learned potential PET-MAD, which knows no charge, relaxed 24 starts, with the guest or its neighbours pushed off each site. r²SCAN relaxed every atom, from each ideal site, shaken and without symmetry. It took the PAW files C, Si and Ti_sv, and our own optimiser moved the atoms. Any Bader charges are critic2's, on VASP's grid, and any moments are within the PAW spheres. The plane waves had a cutoff of 500 eV, with Gaussian smearing of 0.01 eV, and energies are taken to zero width. The k-mesh was 2×2×1, shifted off Γ. Each final structure was run with and without spin, unless it had closed shells and a gap of over 0.4 eV, and the lower state kept. HSE06 and PBEsol repeated the main sites as single points on r²SCAN's structures, at 500 and 500 eV. The structures were scaled by 1.001 for PBEsol, which brings the pure host to that functional's own volume. HSE06 began from r²SCAN's spin, at the one k-point (¼, ¼, ¼) and with a coarser grid for the orbitals, and its energies add r²SCAN's change from those to its own mesh and grid. There is no spin–orbit coupling, and no vibration or temperature. Neighbours are listed out to 2.30 Å, or to 1.22 times the nearest one's distance if that is more. The clean fault's and the perfect crystal's values are from smaller cells, with their own meshes and cutoffs.", "known_errors": "No segregation energy has been checked against a measurement. Wider or longer cells moved ten guests' energies by 0.003 eV (3%) on average, and at most by 0.019. A search with about three times the starts, and harder shakes, changed one of 32 cases drawn at random by over 0.01 eV: an interstitial H, by 0.08. None of those guests had a lone pair. Any checks and tests that are quoted were made in another program, our DFT code, on like cells. On 33 cases in semiconductors, the two programs' segregation energies differed on average by 0.005 eV (2%) in r²SCAN and 0.004 (2%) in HSE06, and at most by 0.04 of 1.5 eV.", "segregation_energy_on_the_site_nearest_the_fault's_middle_eV": {"r2SCAN": 0.092, "HSE06": 0.085, "PBEsol": 0.064}, "agreement": "The methods agree on the sign. They span 0.028, or 35% of their mean size.", "lowest_site_near_the_fault": {"height_ang": -4.72, "segregation_energy_eV": {"r2SCAN": 0.005, "HSE06": 0.006, "PBEsol": 0.005}}, "sites": [{"height_ang": 0.31, "segregation_energy_eV": {"r2SCAN": 0.092, "HSE06": 0.085, "PBEsol": 0.064}, "r2SCAN": {"without_the_guest": {"stacking": "cubic", "neighbours_ang": "3 C at 1.883, 1 C at 1.888"}, "neighbours_ang": "3 C at 1.997, 1 C at 2.006", "move_off_the_site_ang": 0.0, "bader_charge_e": 1.8, "gap_on_a_mesh_that_misses_the_band_edges_eV": 2.42}}, {"height_ang": -2.21, "segregation_energy_eV": {"r2SCAN": 0.101, "HSE06": 0.094, "PBEsol": 0.074}, "r2SCAN": {"without_the_guest": {"stacking": "cubic", "neighbours_ang": "3 C at 1.883, 1 C at 1.888"}, "neighbours_ang": "3 C at 1.998, 1 C at 2.007", "move_off_the_site_ang": 0.0, "bader_charge_e": 1.8, "gap_on_a_mesh_that_misses_the_band_edges_eV": 2.43}}, {"height_ang": 2.82, "segregation_energy_eV": {"r2SCAN": 0.084}, "r2SCAN": {"without_the_guest": {"stacking": "hexagonal", "neighbours_ang": "3 C at 1.885, 1 C at 1.893"}, "neighbours_ang": "4 C at 2.000", "move_off_the_site_ang": 0.01, "bader_charge_e": 1.8, "gap_on_a_mesh_that_misses_the_band_edges_eV": 2.43}}, {"height_ang": -4.72, "segregation_energy_eV": {"r2SCAN": 0.005, "HSE06": 0.006, "PBEsol": 0.005}, "r2SCAN": {"without_the_guest": {"stacking": "cubic", "neighbours_ang": "3 C at 1.882, 1 C at 1.888"}, "neighbours_ang": "3 C at 2.000, 1 C at 2.024", "move_off_the_site_ang": 0.06, "bader_charge_e": 1.8, "gap_on_a_mesh_that_misses_the_band_edges_eV": 2.48}}, {"height_ang": -9.76, "role": "the reference", "stands_at_eV": 0.0, "r2SCAN": {"without_the_guest": {"stacking": "cubic", "neighbours_ang": "3 C at 1.882, 1 C at 1.887"}, "neighbours_ang": "3 C at 2.000, 1 C at 2.023", "move_off_the_site_ang": 0.05, "bader_charge_e": 1.8, "gap_on_a_mesh_that_misses_the_band_edges_eV": 2.57}}, {"height_ang": 10.38, "segregation_energy_eV": {"r2SCAN": 0.11}, "r2SCAN": {"without_the_guest": {"stacking": "hexagonal", "neighbours_ang": "3 C at 1.885, 1 C at 1.893"}, "neighbours_ang": "4 C at 2.000", "move_off_the_site_ang": 0.0, "bader_charge_e": 1.8, "gap_on_a_mesh_that_misses_the_band_edges_eV": 2.55}}], "relaxation_volume_at_the_reference_from_the_cell's_pressure_r2SCAN_ang3": 5.4, "clean_fault_r2SCAN": {"energy_mJ_per_m2": 15.2, "expansion_along_the_normal_ang": -0.001, "volume_for_each_site_ang3": 10.31}, "perfect_crystal_r2SCAN": {"space_group": "P6_3mc (186)", "unstrained_cell_to_which_the_indices_refer": {"a_ang": 3.076, "b_ang": 3.076, "c_ang": 10.071, "alpha": 90.0, "beta": 90.0, "gamma": 120.0}, "bulk_modulus_at_fixed_shape_and_sites_GPa": 228, "unstrained_gap_on_its_own_denser_mesh_eV": 2.61}, "structures_r2SCAN": {"about": "The atoms are those nearest the guest, in Å from it, with z along the fault's normal.", "cell_ang": [[9.228, -5.328, 0.0], [0.0, 10.655, 0.0], [0.0, 0.0, 22.658]], "at_a_height_of_0.31_ang": ["Ti 0.000 0.000 0.000", "C -1.630 -0.941 -0.668", "C 0.000 1.883 -0.667", "C 1.630 -0.941 -0.668", "C 0.000 0.000 2.006", "Si 1.547 2.682 -0.002", "Si 3.096 -0.001 -0.002", "Si -1.549 -2.680 -0.002", "Si 1.549 -2.680 -0.002", "Si -3.096 -0.001 -0.002", "Si -1.547 2.682 -0.002", "Si 1.550 -0.894 -2.536", "Si -1.550 -0.895 -2.536", "Si 0.000 1.790 -2.536", "Si 1.548 0.894 2.539", "Si 0.000 -1.788 2.539", "Si -1.548 0.894 2.539"], "at_the_reference": ["Ti 0.000 0.000 0.000", "C -1.649 0.952 -0.613", "C 0.000 -1.904 -0.613", "C 1.649 0.952 -0.613", "C 0.000 0.000 2.023", "Si -1.561 0.901 -2.476", "Si 0.000 -1.803 -2.476", "Si 1.561 0.901 -2.476", "C 0.000 0.000 -3.070", "Si 1.553 2.684 0.055", "Si 3.101 0.002 0.055", "Si -1.548 -2.686 0.055", "Si 1.548 -2.687 0.055", "Si -3.101 0.002 0.055", "Si -1.553 2.684 0.055", "Si -1.544 -0.892 2.582", "Si 0.000 1.783 2.583", "Si 1.544 -0.891 2.583"]}, "run_times": ["r²SCAN relaxation of the perfect crystal, in VASP (8 atoms): 614 s on 16 vCPUs (AMD EPYC).", "r²SCAN relaxation of a fault, with single points of it and of the perfect crystal, in VASP (18 atoms): 239 s on 32 vCPUs (AMD EPYC).", "a search of a guest's sites and forms on the learned potential PET-MAD (216 atoms): 140 s on 16 vCPUs (AMD EPYC).", "r²SCAN runs of the wide cell without a guest, in VASP, 2 runs (216 atoms): 531 to 3,154 s each on 32 vCPUs (AMD EPYC).", "r²SCAN relaxation and single point of a guest at one site, in VASP, 6 runs (216 atoms): 2,046 to 2,462 s each on 32 vCPUs (AMD EPYC, Intel Xeon).", "HSE06 single points on r²SCAN's structures, in VASP, 4 runs (216 atoms): 1,340 to 1,690 s each on 32 vCPUs (AMD EPYC, Intel Xeon).", "PBEsol search for the perfect crystal's volume, in VASP (8 atoms): 41 s on 16 vCPUs (AMD EPYC).", "PBEsol single points on r²SCAN's structures, in VASP, 4 runs (216 atoms): 175 to 305 s each on 32 vCPUs (AMD EPYC)."]}